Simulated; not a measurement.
{"series": "Paramagnetic pairs with an interstitial H in 4H-SiC, at the charge -2", "what_changes": "its partner (a small v is a vacancy)", "about": "These values are gathered from the members' own records, and the series may have further members that aren't given here. A pair of members is compared in the methods that have both. The methods disagree on it if two put it in opposite orders, each by more than any stated margin, and it's otherwise too close to tell if one is within that margin. Signs are counted likewise. A percentage is null where the mean size is within the margin. Agreement between methods doesn't show that they're right.", "quantities": [{"quantity": "the principal hyperfine coupling of ¹³C, for the shell and along the axis where it's largest in HSE06, in MHz", "methods_and_checks": ["These are calculated by DFT in VASP, in HSE06, a dielectric-dependent PBE0, r²SCAN and PBEsol, all at HSE06's static structure, with no spin–orbit coupling. Even in the hybrids, a small isotropic part can be off by tens of per cent or more for that reason, as each record's tests on radicals show. Each cell has one k-point. For the same spin density a coupling goes as 1/S. Against measured couplings, HSE06's median error in size was 7% for nuclei other than transition-metal guests' own, which passed our check, and 39% for those, which missed it: d³ and d⁵ ions were too small, and the d⁷ and d⁸ ions of Co, Ni and Cu too large."], "members": [{"member": "V_Si, S = 1", "note": "on the quasi-cubic site of Si", "HSE06": -13.1, "DD-PBE0": -12.5, "r²SCAN": -11.0, "PBEsol": -11.4}, {"member": "v_Si, S = 1/2", "note": "on the quasi-cubic site of Si", "HSE06": 230.0, "DD-PBE0": 214.0, "r²SCAN": 272.0, "PBEsol": 170.0}], "agreement": {"margin": 1.0, "all methods": {"on_each_member's_sign": {"agree": 2, "disagree": 0}, "on_each_pair's_order": {"agree": 1, "disagree": 0}}, "DD-PBE0 against HSE06": {"on_each_member's_sign": {"agree": 2, "disagree": 0}, "on_each_pair's_order": {"agree": 1, "disagree": 0}, "mean_difference": -7.7, "mean_absolute_difference_as_percent_of_the_mean_size": 6.8, "mean_absolute_difference_in_changes_between_members_as_percent_of_their_mean_size": 6.8}, "r²SCAN against HSE06": {"on_each_member's_sign": {"agree": 2, "disagree": 0}, "on_each_pair's_order": {"agree": 1, "disagree": 0}, "mean_difference": 22.1, "mean_absolute_difference_as_percent_of_the_mean_size": 18.1, "mean_absolute_difference_in_changes_between_members_as_percent_of_their_mean_size": 16.4}, "PBEsol against HSE06": {"on_each_member's_sign": {"agree": 2, "disagree": 0}, "on_each_pair's_order": {"agree": 1, "disagree": 0}, "mean_difference": -29.1, "mean_absolute_difference_as_percent_of_the_mean_size": 25.4, "mean_absolute_difference_in_changes_between_members_as_percent_of_their_mean_size": 25.4}}}, {"quantity": "the principal hyperfine coupling of ²⁹Si, for the shell and along the axis where it's largest in HSE06, in MHz", "methods_and_checks": ["These are calculated by DFT in VASP, in HSE06, a dielectric-dependent PBE0, r²SCAN and PBEsol, all at HSE06's static structure, with no spin–orbit coupling. Even in the hybrids, a small isotropic part can be off by tens of per cent or more for that reason, as each record's tests on radicals show. Each cell has one k-point. For the same spin density a coupling goes as 1/S. Against measured couplings, HSE06's median error in size was 7% for nuclei other than transition-metal guests' own, which passed our check, and 39% for those, which missed it: d³ and d⁵ ions were too small, and the d⁷ and d⁸ ions of Co, Ni and Cu too large."], "members": [{"member": "V_Si, S = 1", "note": "on the quasi-cubic site of Si. In PBEsol this coupling differs between the one k-point and a mesh by 16% of the larger.", "HSE06": -19.0, "DD-PBE0": -21.1, "r²SCAN": -22.8, "PBEsol": -28.4}, {"member": "v_Si, S = 1/2", "note": "on the quasi-cubic site of Si", "HSE06": 34.3, "DD-PBE0": 30.3, "r²SCAN": 32.9, "PBEsol": 22.5}], "agreement": {"margin": 1.0, "all methods": {"on_each_member's_sign": {"agree": 2, "disagree": 0}, "on_each_pair's_order": {"agree": 1, "disagree": 0}}, "DD-PBE0 against HSE06": {"on_each_member's_sign": {"agree": 2, "disagree": 0}, "on_each_pair's_order": {"agree": 1, "disagree": 0}, "mean_difference": -3.05, "mean_absolute_difference_as_percent_of_the_mean_size": 11.4, "mean_absolute_difference_in_changes_between_members_as_percent_of_their_mean_size": 3.6}, "r²SCAN against HSE06": {"on_each_member's_sign": {"agree": 2, "disagree": 0}, "on_each_pair's_order": {"agree": 1, "disagree": 0}, "mean_difference": -2.6, "mean_absolute_difference_as_percent_of_the_mean_size": 9.8, "mean_absolute_difference_in_changes_between_members_as_percent_of_their_mean_size": 4.5}, "PBEsol against HSE06": {"on_each_member's_sign": {"agree": 2, "disagree": 0}, "on_each_pair's_order": {"agree": 1, "disagree": 0}, "mean_difference": -10.6, "mean_absolute_difference_as_percent_of_the_mean_size": 39.8, "mean_absolute_difference_in_changes_between_members_as_percent_of_their_mean_size": 4.5}}}]}